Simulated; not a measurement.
{"property": "segregation of a dopant, solute or vacancy to a planar fault", "host": "GaAs", "host_structure": "zinc-blende", "fault": "antiphase boundary on (1 1 0)", "guest": "P on a site of As, neutral", "series": ["Guests on sites of As at the antiphase boundary on (1 1 0) in zinc-blende GaAs"], "definition": "A segregation energy is that of the cell with the guest at a site, less that with it at the reference, 9.1 Å from the fault's middle. A negative one means that the fault binds the guest. The two elements change places across the boundary, so that as built like atoms bond, as many of each. As the clean fault relaxed, its two sides moved 0.3 Å sideways from the ideal structure's. The record is for this charge alone, which needn't be the stable one.", "method": "r²SCAN in VASP 6.6.1, with plane waves and PAW, in a fixed periodic cell of 216 sites, in which the faults lie 18 Å apart and the guest 11.3 Å from its images. The learned potential PET-MAD, which knows no charge, relaxed 20 starts, with the guest or its neighbours pushed off each site. r²SCAN relaxed every atom, from each ideal site, shaken and without symmetry. It took the PAW files As, Ga and P, and our own optimiser moved the atoms. Any Bader charges are critic2's, on VASP's grid, and any moments are within the PAW spheres. The plane waves had a cutoff of 350 eV, with Gaussian smearing of 0.01 eV, and energies are taken to zero width. The k-mesh was 2×2×1, shifted off Γ. Each final structure was run with and without spin, unless it had closed shells and a gap of over 0.4 eV, and the lower state kept. HSE06 and PBEsol repeated the main sites as single points on r²SCAN's structures, at 350 and 350 eV. The structures were scaled by 1.002 for PBEsol, which brings the pure host to that functional's own volume. HSE06 began from r²SCAN's spin, at the one k-point (¼, ¼, ¼) and with a coarser grid for the orbitals, and its energies add r²SCAN's change from those to its own mesh and grid. There is no spin–orbit coupling, and no vibration or temperature. Neighbours are listed out to 3.00 Å, or to 1.22 times the nearest one's distance if that is more. The clean fault's and the perfect crystal's values are from smaller cells, with their own meshes and cutoffs.", "known_errors": "No segregation energy has been checked against a measurement. Wider or longer cells moved ten guests' energies by 0.003 eV (3%) on average, and at most by 0.019. A search with about three times the starts, and harder shakes, changed one of 32 cases drawn at random by over 0.01 eV: an interstitial H, by 0.08. None of those guests had a lone pair. Any checks and tests that are quoted were made in another program, our DFT code, on like cells. On 33 cases in semiconductors, the two programs' segregation energies differed on average by 0.005 eV (2%) in r²SCAN and 0.004 (2%) in HSE06, and at most by 0.04 of 1.5 eV.", "doubts": ["Some of these results are doubtful; see the notes after them."], "segregation_energy_on_the_site_nearest_the_fault's_middle_eV": {"r2SCAN": 0.028, "HSE06": 0.025, "PBEsol": 0.022}, "agreement": "The methods agree on the sign. They span 0.006, or 24% of their mean size.", "lowest_site_near_the_fault": {"height_ang": -3.04, "segregation_energy_eV": {"r2SCAN": -0.023, "HSE06": -0.023, "PBEsol": -0.022}}, "sites": [{"height_ang": -1.05, "segregation_energy_eV": {"r2SCAN": 0.028, "HSE06": 0.025, "PBEsol": 0.022}, "r2SCAN": {"without_the_guest": {"neighbours_ang": "1 As at 2.452, 2 Ga at 2.480, 1 Ga at 2.487"}, "neighbours_ang": "1 As at 2.354, 3 Ga at 2.416", "move_off_the_site_ang": 0.03, "bader_charge_e": -0.6, "gap_on_a_mesh_that_misses_the_band_edges_eV": 1.37}}, {"height_ang": -3.04, "segregation_energy_eV": {"r2SCAN": -0.023, "HSE06": -0.023, "PBEsol": -0.022}, "r2SCAN": {"without_the_guest": {"neighbours_ang": "1 Ga at 2.446, 2 Ga at 2.452, 1 Ga at 2.460"}, "neighbours_ang": "1 Ga at 2.380, 2 Ga at 2.389, 1 Ga at 2.394", "move_off_the_site_ang": 0.0, "bader_charge_e": -0.8, "gap_on_a_mesh_that_misses_the_band_edges_eV": 1.37}}, {"height_ang": -5.02, "segregation_energy_eV": {"r2SCAN": 0.004}, "r2SCAN": {"without_the_guest": {"neighbours_ang": "2 Ga at 2.456, 2 Ga at 2.465"}, "neighbours_ang": "3 Ga at 2.395, 1 Ga at 2.401", "move_off_the_site_ang": 0.01, "bader_charge_e": -0.8, "gap_on_a_mesh_that_misses_the_band_edges_eV": 1.37}}, {"height_ang": -7.05, "segregation_energy_eV": {"r2SCAN": -0.015}, "r2SCAN": {"without_the_guest": {"neighbours_ang": "4 Ga at 2.453"}, "neighbours_ang": "2 Ga at 2.387, 2 Ga at 2.394", "move_off_the_site_ang": 0.0, "bader_charge_e": -0.8, "gap_on_a_mesh_that_misses_the_band_edges_eV": 1.37}}, {"height_ang": 9.05, "role": "the reference", "stands_at_eV": 0.0, "r2SCAN": {"without_the_guest": {"neighbours_ang": "2 Ga at 2.456, 2 Ga at 2.461"}, "neighbours_ang": "4 Ga at 2.396", "move_off_the_site_ang": 0.0, "bader_charge_e": -0.8, "gap_on_a_mesh_that_misses_the_band_edges_eV": 1.37}}], "relaxation_volume_at_the_reference_from_the_cell's_pressure_r2SCAN_ang3": -5.2, "clean_fault_r2SCAN": {"energy_mJ_per_m2": 497, "expansion_along_the_normal_ang": 0.044, "volume_for_each_site_ang3": 22.86}, "perfect_crystal_r2SCAN": {"space_group": "F-43m (216)", "unstrained_cell_to_which_the_indices_refer": {"a_ang": 5.672, "b_ang": 5.672, "c_ang": 5.672, "alpha": 90.0, "beta": 90.0, "gamma": 90.0}, "bulk_modulus_at_fixed_shape_and_sites_GPa": 74, "unstrained_gap_on_its_own_denser_mesh_eV": 0.98}, "structures_r2SCAN": {"about": "The atoms are those nearest the guest, in Å from it, with z along the fault's normal.", "cell_ang": [[0.0, 11.344, 0.0], [-12.032, 0.0, 0.0], [0.0, 0.0, 36.183]], "at_a_height_of_-1.05_ang": ["P 0.000 0.000 0.000", "As -0.001 1.206 2.021", "Ga -1.943 -1.432 0.085", "Ga 1.943 -1.431 0.085", "Ga 0.000 1.459 -1.930", "Ga 2.004 2.687 1.962", "Ga -2.006 2.688 1.961", "As -1.996 -2.745 -2.001", "As 1.996 -2.746 -2.001", "As 0.000 0.059 -3.967", "As 3.997 -0.023 -0.019", "As -3.997 -0.023 -0.019", "Ga -0.002 -0.286 4.029", "As -1.995 2.896 -2.002", "As 1.996 2.895 -2.002", "Ga 1.990 -2.958 1.965", "Ga -1.992 -2.958 1.965"], "at_the_reference": ["P 0.000 0.000 0.000", "Ga -1.957 1.380 0.000", "Ga 1.957 1.380 0.000", "Ga -0.001 -1.382 -1.958", "Ga 0.000 -1.382 1.958", "As 1.995 -2.822 -1.988", "As -1.997 -2.822 -1.989", "As -1.997 -2.822 1.989", "As -1.997 2.822 1.989", "As 1.996 -2.822 1.989", "As 1.996 2.823 -1.988", "As 1.996 2.822 1.989", "As -1.997 2.822 -1.988", "As 4.000 0.001 0.000", "As -4.001 0.001 0.001", "As -0.001 0.000 -4.004", "As 0.000 0.000 4.004"]}, "notes_on_the_results": {"doubts": ["The two farthest sites differ by 0.015 eV, or 54% of the largest energy near the fault, so the reference is that uncertain."]}, "run_times": ["r²SCAN relaxation of the perfect crystal, in VASP (2 atoms): 119 s on 16 vCPUs (AMD EPYC).", "a search of a boundary's structures on the learned potential PET-MAD (36 atoms): 44 s on 16 vCPUs (AMD EPYC).", "r²SCAN relaxation of a fault, with single points of it and of the perfect crystal, in VASP (36 atoms): 2,932 s on 32 vCPUs (AMD EPYC).", "a search of a guest's sites and forms on the learned potential PET-MAD (216 atoms): 82 s on 16 vCPUs (AMD EPYC).", "r²SCAN runs of the wide cell without a guest, in VASP, 2 runs (216 atoms): 421 to 3,442 s each on 32 vCPUs (AMD EPYC, Intel Xeon).", "r²SCAN relaxation and single point of a guest at one site, in VASP, 5 runs (216 atoms): 1,936 to 4,327 s each on 32 vCPUs (AMD EPYC).", "HSE06 single points on r²SCAN's structures, in VASP, 3 runs (216 atoms): 3,269 to 3,650 s each on 32 vCPUs (AMD EPYC, Intel Xeon).", "PBEsol search for the perfect crystal's volume, in VASP (2 atoms): 22 s on 16 vCPUs (Intel Xeon).", "PBEsol single points on r²SCAN's structures, in VASP, 3 runs (216 atoms): 247 to 265 s each on 32 vCPUs (AMD EPYC)."]}